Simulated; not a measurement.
{"series": "The (111) films of Al3Sc (L12), with N on the upper face", "what_changes": "the thickness", "about": "These values are gathered from the members' own records, and the series may have further members that aren't given here. A pair of members is compared in the methods that have both. The methods disagree on it if two put it in opposite orders, each by more than any stated margin, and it's otherwise too close to tell if one is within that margin. Signs are counted likewise. A percentage is null where the mean size is within the margin. Agreement between methods doesn't show that they're right.", "quantities": [{"quantity": "the ballistic conductance per area along [10-1], in 1/(fΩ m²)", "methods_and_checks": [{"for": ["0.71 nm, of Al9Sc3N", "1.18 nm, of Al15Sc5N", "3.07 nm, of Al39Sc13N"], "about": "Plane-wave DFT in VASP, for perfect, free-standing cuts through the crystal, relaxed in r²SCAN, and scaled to each other method's lattice. The cover has one atom in each repeat of the bare film, or 3.5 per nm². It's perfectly ordered, so it changes the bands but scatters nothing. Its atoms lie 5.8 Å apart, in rows that are 5.0 Å apart and run at 60° to [10-1] and 30° to [1-21]. Sizes are nominal. The ballistic conductance counts the open channels at 300 K, and isn't a resistivity. It hasn't been checked against measurements."}, {"for": ["1.89 nm, of Al24Sc8N"], "about": "Plane-wave DFT in VASP, for perfect, free-standing cuts through the crystal, relaxed in r²SCAN, and scaled to each other method's lattice. The cover has one atom in each repeat of the bare film, or 3.5 per nm². It's perfectly ordered, so it changes the bands but scatters nothing. Its atoms lie 5.8 Å apart, in rows that are 5.0 Å apart and run at 0° to [10-1] and 90° to [1-21]. Sizes are nominal. The ballistic conductance counts the open channels at 300 K, and isn't a resistivity. It hasn't been checked against measurements."}], "members": [{"member": "0.71 nm, of Al9Sc3N", "note": "Of the bare film. In r²SCAN, PBEsol and RPBE the conductance changes by over half within 0.1 eV of the chemical potential, so a small error in the levels would move it much.", "r²SCAN": 0.418, "PBEsol": 0.42, "RPBE": 0.404}, {"member": "1.18 nm, of Al15Sc5N", "r²SCAN": 0.303, "PBEsol": 0.303, "RPBE": 0.297}, {"member": "1.89 nm, of Al24Sc8N", "r²SCAN": 0.344, "PBEsol": 0.345, "RPBE": 0.343}, {"member": "3.07 nm, of Al39Sc13N", "r²SCAN": 0.354, "PBEsol": 0.357, "RPBE": 0.346}], "agreement": {"margin": 0.02, "all methods": {"on_each_member's_sign": {"agree": 4, "disagree": 0}, "on_each_pair's_order": {"agree": 5, "disagree": 0, "too_close_to_tell": 1}}, "PBEsol against r²SCAN": {"on_each_member's_sign": {"agree": 4, "disagree": 0}, "on_each_pair's_order": {"agree": 5, "disagree": 0, "too_close_to_tell": 1}, "mean_difference": 0.0015, "mean_absolute_difference_as_percent_of_the_mean_size": 0.4, "mean_absolute_difference_in_changes_between_members_as_percent_of_their_mean_size": 2.8}, "RPBE against r²SCAN": {"on_each_member's_sign": {"agree": 4, "disagree": 0}, "on_each_pair's_order": {"agree": 5, "disagree": 0, "too_close_to_tell": 1}, "mean_difference": -0.00725, "mean_absolute_difference_as_percent_of_the_mean_size": 2.0, "mean_absolute_difference_in_changes_between_members_as_percent_of_their_mean_size": 11.5}}}, {"quantity": "the ballistic conductance per area along [1-21], in 1/(fΩ m²)", "methods_and_checks": [{"for": ["0.71 nm, of Al9Sc3N", "1.18 nm, of Al15Sc5N", "3.07 nm, of Al39Sc13N"], "about": "Plane-wave DFT in VASP, for perfect, free-standing cuts through the crystal, relaxed in r²SCAN, and scaled to each other method's lattice. The cover has one atom in each repeat of the bare film, or 3.5 per nm². It's perfectly ordered, so it changes the bands but scatters nothing. Its atoms lie 5.8 Å apart, in rows that are 5.0 Å apart and run at 60° to [10-1] and 30° to [1-21]. Sizes are nominal. The ballistic conductance counts the open channels at 300 K, and isn't a resistivity. It hasn't been checked against measurements."}, {"for": ["1.89 nm, of Al24Sc8N"], "about": "Plane-wave DFT in VASP, for perfect, free-standing cuts through the crystal, relaxed in r²SCAN, and scaled to each other method's lattice. The cover has one atom in each repeat of the bare film, or 3.5 per nm². It's perfectly ordered, so it changes the bands but scatters nothing. Its atoms lie 5.8 Å apart, in rows that are 5.0 Å apart and run at 0° to [10-1] and 90° to [1-21]. Sizes are nominal. The ballistic conductance counts the open channels at 300 K, and isn't a resistivity. It hasn't been checked against measurements."}], "members": [{"member": "0.71 nm, of Al9Sc3N", "note": "Of the bare film. In r²SCAN, PBEsol and RPBE the conductance changes by over half within 0.1 eV of the chemical potential, so a small error in the levels would move it much.", "r²SCAN": 0.466, "PBEsol": 0.478, "RPBE": 0.453}, {"member": "1.18 nm, of Al15Sc5N", "r²SCAN": 0.302, "PBEsol": 0.304, "RPBE": 0.295}, {"member": "1.89 nm, of Al24Sc8N", "r²SCAN": 0.342, "PBEsol": 0.341, "RPBE": 0.341}, {"member": "3.07 nm, of Al39Sc13N", "r²SCAN": 0.345, "PBEsol": 0.349, "RPBE": 0.341}], "agreement": {"margin": 0.02, "all methods": {"on_each_member's_sign": {"agree": 4, "disagree": 0}, "on_each_pair's_order": {"agree": 5, "disagree": 0, "too_close_to_tell": 1}}, "PBEsol against r²SCAN": {"on_each_member's_sign": {"agree": 4, "disagree": 0}, "on_each_pair's_order": {"agree": 5, "disagree": 0, "too_close_to_tell": 1}, "mean_difference": 0.00425, "mean_absolute_difference_as_percent_of_the_mean_size": 1.3, "mean_absolute_difference_in_changes_between_members_as_percent_of_their_mean_size": 8.3}, "RPBE against r²SCAN": {"on_each_member's_sign": {"agree": 4, "disagree": 0}, "on_each_pair's_order": {"agree": 5, "disagree": 0, "too_close_to_tell": 1}, "mean_difference": -0.00625, "mean_absolute_difference_as_percent_of_the_mean_size": 1.7, "mean_absolute_difference_in_changes_between_members_as_percent_of_their_mean_size": 7.9}}}, {"quantity": "the adsorption energy over half a molecule, in eV", "methods_and_checks": [{"for": ["0.71 nm, of Al9Sc3N", "1.18 nm, of Al15Sc5N", "3.07 nm, of Al39Sc13N"], "about": "Plane-wave DFT in VASP, for perfect, free-standing cuts through the crystal, relaxed in r²SCAN, and scaled to each other method's lattice. The cover has one atom in each repeat of the bare film, or 3.5 per nm². It's perfectly ordered, so it changes the bands but scatters nothing. Its atoms lie 5.8 Å apart, in rows that are 5.0 Å apart and run at 60° to [10-1] and 30° to [1-21]. Sizes are nominal. The ballistic conductance counts the open channels at 300 K, and isn't a resistivity. It hasn't been checked against measurements."}, {"for": ["1.89 nm, of Al24Sc8N"], "about": "Plane-wave DFT in VASP, for perfect, free-standing cuts through the crystal, relaxed in r²SCAN, and scaled to each other method's lattice. The cover has one atom in each repeat of the bare film, or 3.5 per nm². It's perfectly ordered, so it changes the bands but scatters nothing. Its atoms lie 5.8 Å apart, in rows that are 5.0 Å apart and run at 0° to [10-1] and 90° to [1-21]. Sizes are nominal. The ballistic conductance counts the open channels at 300 K, and isn't a resistivity. It hasn't been checked against measurements."}], "members": [{"member": "0.71 nm, of Al9Sc3N", "note": "Of the bare film. In r²SCAN, PBEsol and RPBE the conductance changes by over half within 0.1 eV of the chemical potential, so a small error in the levels would move it much.", "r²SCAN": -1.39, "PBEsol": -1.3, "RPBE": -0.94}, {"member": "1.18 nm, of Al15Sc5N", "r²SCAN": -1.39, "PBEsol": -1.3, "RPBE": -0.93}, {"member": "1.89 nm, of Al24Sc8N", "r²SCAN": -1.42, "PBEsol": -1.32, "RPBE": -0.95}, {"member": "3.07 nm, of Al39Sc13N", "r²SCAN": -1.4, "PBEsol": -1.3, "RPBE": -0.92}], "agreement": {"margin": 0.03, "all methods": {"on_each_member's_sign": {"agree": 4, "disagree": 0}, "on_each_pair's_order": {"agree": 0, "disagree": 0, "too_close_to_tell": 6}}, "PBEsol against r²SCAN": {"on_each_member's_sign": {"agree": 4, "disagree": 0}, "on_each_pair's_order": {"agree": 0, "disagree": 0, "too_close_to_tell": 6}, "mean_difference": 0.095, "mean_absolute_difference_as_percent_of_the_mean_size": 6.8, "mean_absolute_difference_in_changes_between_members_as_percent_of_their_mean_size": null}, "RPBE against r²SCAN": {"on_each_member's_sign": {"agree": 4, "disagree": 0}, "on_each_pair's_order": {"agree": 0, "disagree": 0, "too_close_to_tell": 6}, "mean_difference": 0.465, "mean_absolute_difference_as_percent_of_the_mean_size": 33.2, "mean_absolute_difference_in_changes_between_members_as_percent_of_their_mean_size": null}}}]}